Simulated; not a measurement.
{"material": "Pnma SrTa₂O₆(100) on Pnma GdScO₃(100)", "family": "junctions of semiconductors and insulators", "design": {"substrate": "GdScO3", "film": "SrTa2O6", "fit": 1}, "method": "One abrupt interface between two stoichiometric slabs in vacuum, at 0 K, with the film strained to the substrate. Indices are on the axes of each space group's standard setting. Each crystal was relaxed beforehand in r²SCAN+rVV10 in VASP. The learned potential PET-MAD ranked its faces and endings, and with D3 chose the arrangement, and but for magnetic metals and some other magnets set the film's thinning and inner displacements and each slab's far face, which DFT holds as they are. r²SCAN+rVV10 in our DFT code (PAW, 480 eV, dipole correction) relaxed up to 6 Å on each side of the interface, and the same atoms of each slab alone, for up to three pairs of endings. The values are those of the pair with the highest work of separation less the cost of its two cuts, which is the potential's less what the bare slabs gain in DFT. Band edges are those of the unstrained bulk crystals in HSE06, plus any spin–orbit shift from r²SCAN in VASP, lined up by the atoms' potentials in each slab's middle, and followed to the interface along any field there.", "check_against_measurements": {"summary": "The valence offsets were compared with published measurements on 103 pairs, whatever face was measured, and the conduction offsets on 40, many of them derived from measured gaps. They were 0.91 and 0.93 eV off (root mean square). Half of the valence offsets were within 0.38 eV, but 19 missed by over 1 eV, and the worst by 3.9 eV. Sorted afterwards, those with a face that is said to be made neutral by a partly filled plane, or with a warning of a field, did no better than predicting no change, and those with a gap of over 6 eV were about 1.2 eV off. The work and the dipole are unchecked. About a fifth of the library was added after this comparison: most of its magnets, ordered alloys and semimetals, every crystal of over 24 atoms, and those with Pr, Nd or a noble gas.", "properties": {"valence offset": {"bar": "missed, with a mean error in a change of 0.92 eV, against a bar of 0.35 and 1.76 for predicting no change", "least_change_taken_as_resolved": "0.95 eV"}, "conduction offset": {"bar": "missed, with a mean error in a change of 0.70 eV, against a bar of 0.35 and 1.42 for predicting no change", "least_change_taken_as_resolved": "0.95 eV"}}}, "known_limit": "Where our DFT code holds a lanthanide's 4f shell in the core, it uses pslibrary's PAW files with an added f projector. That projector was set by agreement with VASP, so a repeat in VASP isn't wholly independent.", "warnings": ["The 4f electrons of Gd are held in the core, as for a trivalent atom, by pslibrary's PAW files with an added f projector that was set by agreement with VASP.", "Only those faces of SrTa₂O₆ that have small cells were tried, so it may have one of lower energy.", "Nothing tests how far the two crystals would react in time, or whether this interface could be grown. Other faces, endings or oxygen contents can give very different values."], "substrate": {"formula": "GdScO3", "space_group": "Pnma", "lattice_lengths_A": [5.74, 7.91, 5.451], "face": "(100)", "cells_in_the_ending": 1, "outer_planes_before_relaxing": "O₂, GdO at 0.8 Å, Sc₂O at 1.2 Å, Gd at 1.5 Å", "on_the_relaxed_bare_face": "each element's outermost atom lies at a depth of 0.0 Å for O, 0.7 Å for Gd and 0.9 Å for Sc", "hse06_gap_eV": 6.28, "r2scan_rvv10_gap_without_spin_orbit_coupling_eV": 5.03, "spin_orbit_coupling_included": true, "bare_ionisation_energy_eV": 7.05, "bare_electron_affinity_eV": 0.76}, "film": {"formula": "SrTa2O6", "space_group": "Pnma", "lattice_lengths_A": [11.004, 7.622, 5.608], "face": "(100)", "cells_in_the_ending": 1, "outer_planes_before_relaxing": "SrO₂, Ta₂O₂ at 1.3 Å, O₂ at 2.1 Å, O₂ at 2.9 Å", "on_the_relaxed_bare_face": "each element's outermost atom lies at a depth of 0.0 Å for O, 0.4 Å for Sr and 1.6 Å for Ta", "note": "The lattice lengths are the unstrained crystal's, and the bare levels the strained film's.", "hse06_gap_eV": 4.8, "r2scan_rvv10_gap_without_spin_orbit_coupling_eV": 3.81, "spin_orbit_coupling_included": true, "bare_ionisation_energy_eV": 8.02, "bare_electron_affinity_eV": 3.21}, "fit": "1 cell of SrTa₂O₆(100) on 1 of GdScO₃(100), with [001] along [001], in 43.1 Å² and 142 atoms; the film is strained by +3.8% and −2.8% in the plane and +0.7% along its normal", "values": {"valence_offset_eV": -0.46, "conduction_offset_eV": -1.94, "work_of_separation_J_per_m2": 2.85, "shortest_distance_across_A": 2.08, "interface_dipole_eV": 0.51, "alignment": "staggered (type II), with the lower conduction edge in SrTa₂O₆ and the higher valence edge in GdScO₃"}, "standard_errors": {}, "definitions": {"valence_offset_eV": "The film's valence edge less the substrate's.", "conduction_offset_eV": "The film's conduction edge less the substrate's.", "work_of_separation_J_per_m2": "The energy to part the interface into two relaxed slabs, with the film still strained.", "shortest_distance_across_A": "The shortest distance between an atom of the substrate and one of the film.", "interface_dipole_eV": "How far joining raises the film's levels against the substrate's, from where a common vacuum level puts them."}, "search": ["the learned potential PET-MAD, with D3's dispersion, relaxed 32 placings, and has a work of separation of 2.89 J/m² for this one", "GdScO₃ ends, before relaxing and in one cell of its face, in O₂, GdO at 0.8 Å, Sc₂O at 1.2 Å, Gd at 1.5 Å", "SrTa₂O₆ ends, before relaxing and in one cell of its face, in SrO₂, Ta₂O₂ at 1.3 Å, O₂ at 2.1 Å, O₂ at 2.9 Å", "the potential has no spin, and was given Y in place of Gd"], "other_endings": [], "bonding": "shortest distance across 2.08 Å (Ta–O, the film's atom first); contacts within 1.17 times their covalent radii and 0.7 Å of both atoms' shortest: Ta–O 4.6 per nm² at 2.08 Å, O–Sc 4.6 per nm² at 2.10–2.11 Å, O–Gd 7.0 per nm² at 2.36–2.61 Å, Sr–O 7.0 per nm² at 2.48–2.71 Å", "structure": {"cell_A": [[5.451, 0.0, 0.0], [0.0, 7.91, 0.0], [0.0, 0.0, 56.0]], "symbols": "O O Gd O Sc Sc O Gd O O O O Gd O Sc Sc O Gd O O O O Gd O Sc Sc O Gd O O O O Gd O Sc Sc O Gd O O O O Gd O Sc Sc O Gd O O O O Gd O Sc Sc O Gd O O O O Gd O Sc Sc O Gd O O O O Sr O Ta Ta O O O O O O Ta Ta O Sr O O O O Sr O Ta Ta O O O O O O Ta Ta O Sr O O O O Sr O Ta Ta O O O O O O Ta Ta O Sr O O O O Sr O Ta Ta O O O O O O Ta Ta O Sr O O", "substrate_atoms": 70, "positions_from_the_learned_potential_A": [[3.46, 3.82, 7.37], [3.46, 0.14, 7.37], [2.82, 5.93, 8.05], [0.58, 1.98, 7.81], [5.28, 0.12, 8.22], [5.28, 3.84, 8.22], [4.93, 5.93, 8.38], [2.66, 1.98, 8.36], [1.58, 4.5, 9.31], [1.58, 7.36, 9.31], [4.43, 3.44, 9.96], [4.43, 0.51, 9.96], [0.15, 5.93, 10.64], [2.0, 1.98, 10.63], [2.69, 0.02, 10.99], [2.69, 3.94, 10.99], [3.4, 5.93, 11.23], [5.34, 1.98, 11.38], [1.07, 4.5, 12.14], [1.07, 7.37, 12.14], [3.77, 3.44, 12.73], [3.77, 0.51, 12.73], [2.63, 5.93, 13.49], [0.68, 1.98, 13.54], [0.0, 0.0, 13.84], [0.0, 3.95, 13.84], [4.77, 5.93, 14.14], [2.83, 1.98, 14.2], [1.68, 4.47, 14.96], [1.68, 7.4, 14.96], [4.41, 3.44, 15.6], [4.41, 0.51, 15.6], [0.1, 5.93, 16.36], [2.05, 1.98, 16.42], [2.73, 0.0, 16.71], [2.73, 3.95, 16.71], [3.41, 5.93, 17.01], [5.35, 1.98, 17.07], [1.04, 4.47, 17.83], [1.04, 7.4, 17.83], [3.77, 3.44, 18.47], [3.77, 0.51, 18.47], [2.63, 5.93, 19.23], [0.68, 1.98, 19.29], [0.0, 0.0, 19.58], [0.0, 3.95, 19.58], [4.77, 5.93, 19.88], [2.83, 1.98, 19.94], [1.68, 4.47, 20.7], [1.68, 7.4, 20.7], [4.41, 3.42, 21.32], [4.4, 0.53, 21.31], [0.11, 5.93, 22.1], [2.03, 1.98, 22.11], [2.73, 7.91, 22.42], [2.74, 3.96, 22.42], [3.43, 5.93, 22.75], [5.35, 1.97, 22.75], [1.08, 4.49, 23.54], [1.07, 7.38, 23.53], [3.79, 3.41, 24.14], [3.8, 0.55, 24.13], [2.66, 5.93, 24.93], [0.68, 1.98, 24.93], [0.0, 7.91, 25.25], [0.0, 3.96, 25.25], [4.8, 5.94, 25.41], [2.8, 1.96, 25.55], [1.74, 4.35, 26.38], [1.74, 7.53, 26.36], [2.5, 3.89, 48.62], [2.49, 0.27, 48.63], [0.97, 2.09, 48.21], [3.65, 6.06, 47.17], [3.32, 4.21, 47.05], [3.3, 0.15, 47.04], [3.03, 2.06, 46.75], [5.22, 0.39, 46.64], [5.18, 3.71, 46.64], [2.25, 7.59, 45.5], [2.21, 4.43, 45.52], [0.04, 5.99, 44.85], [0.47, 3.84, 44.85], [0.44, 7.84, 44.87], [0.88, 2.03, 44.71], [3.14, 5.98, 43.68], [4.44, 3.79, 43.57], [4.45, 0.28, 43.56], [1.44, 4.21, 43.03], [1.44, 7.74, 43.03], [2.74, 2.02, 42.84], [4.98, 5.98, 41.86], [5.44, 4.03, 41.74], [5.44, 0.01, 41.74], [0.31, 2.02, 41.72], [3.66, 0.38, 40.94], [3.66, 3.66, 40.95], [0.93, 7.62, 40.1], [0.93, 4.34, 40.11], [3.03, 5.98, 39.33], [2.72, 3.97, 39.31], [2.71, 0.08, 39.31], [2.26, 2.02, 39.18], [0.02, 5.98, 38.21], [4.17, 3.79, 38.02], [4.17, 0.26, 38.02], [1.71, 4.21, 37.49], [1.71, 7.74, 37.49], [0.41, 2.02, 37.29], [3.62, 5.98, 36.32], [3.16, 4.03, 36.2], [3.16, 0.02, 36.2], [2.84, 2.02, 36.18], [4.95, 0.38, 35.4], [4.95, 3.66, 35.4], [2.22, 7.61, 34.56], [2.22, 4.34, 34.56], [0.12, 5.98, 33.79], [0.44, 3.97, 33.77], [0.44, 0.07, 33.77], [0.9, 2.02, 33.64], [3.14, 5.98, 32.67], [4.44, 3.79, 32.48], [4.43, 0.26, 32.48], [1.46, 4.21, 31.97], [1.45, 7.74, 31.96], [2.75, 2.03, 31.73], [5.02, 5.97, 30.67], [5.44, 4.1, 30.68], [0.02, 0.15, 30.66], [0.3, 2.02, 30.71], [3.7, 0.35, 29.79], [3.72, 3.65, 29.78], [1.05, 7.74, 29.1], [1.07, 4.18, 29.13], [3.05, 5.96, 28.16], [2.78, 3.85, 28.11], [2.8, 7.9, 28.11], [2.31, 1.99, 27.83], [0.07, 5.93, 27.79], [4.26, 3.62, 26.94], [4.24, 0.37, 26.94]], "relaxed_positions_A": [[3.46, 3.82, 7.37], [3.46, 0.14, 7.37], [2.82, 5.93, 8.05], [0.58, 1.98, 7.81], [5.28, 0.12, 8.22], [5.28, 3.84, 8.22], [4.93, 5.93, 8.38], [2.66, 1.98, 8.36], [1.58, 4.5, 9.31], [1.58, 7.36, 9.31], [4.43, 3.44, 9.96], [4.43, 0.51, 9.96], [0.15, 5.93, 10.64], [2.0, 1.98, 10.63], [2.69, 0.02, 10.99], [2.69, 3.94, 10.99], [3.4, 5.93, 11.23], [5.34, 1.98, 11.38], [1.07, 4.5, 12.14], [1.07, 7.37, 12.14], [3.77, 3.44, 12.73], [3.77, 0.51, 12.73], [2.63, 5.93, 13.49], [0.68, 1.98, 13.54], [0.0, 0.0, 13.84], [0.0, 3.95, 13.84], [4.77, 5.93, 14.14], [2.83, 1.98, 14.2], [1.68, 4.47, 14.96], [1.68, 7.4, 14.96], [4.41, 3.44, 15.6], [4.41, 0.51, 15.6], [0.1, 5.93, 16.36], [2.05, 1.98, 16.42], [2.73, 0.0, 16.71], [2.73, 3.95, 16.71], [3.41, 5.93, 17.01], [5.35, 1.98, 17.07], [1.04, 4.47, 17.83], [1.04, 7.4, 17.83], [3.77, 3.44, 18.47], [3.77, 0.51, 18.47], [2.63, 5.93, 19.23], [0.68, 1.98, 19.29], [0.0, 0.0, 19.58], [0.0, 3.95, 19.58], [4.77, 5.93, 19.88], [2.83, 1.98, 19.94], [1.68, 4.47, 20.7], [1.68, 7.4, 20.7], [4.41, 3.45, 21.32], [4.41, 0.51, 21.32], [0.11, 5.93, 22.12], [2.06, 1.98, 22.16], [2.73, 7.91, 22.43], [2.73, 3.96, 22.44], [3.4, 5.93, 22.75], [5.35, 1.98, 22.79], [1.08, 4.46, 23.57], [1.08, 7.41, 23.57], [3.8, 3.43, 24.16], [3.8, 0.52, 24.16], [2.66, 5.93, 24.97], [0.65, 1.98, 25.0], [-0.0, 7.92, 25.29], [0.0, 3.95, 25.3], [4.84, 5.94, 25.43], [2.79, 1.97, 25.6], [1.73, 4.33, 26.43], [1.73, 7.56, 26.41], [2.5, 3.89, 48.67], [2.49, 0.26, 48.69], [0.98, 2.08, 48.26], [3.65, 6.06, 47.22], [3.32, 4.21, 47.11], [3.31, 0.14, 47.09], [3.04, 2.05, 46.8], [5.23, 0.39, 46.69], [5.18, 3.71, 46.69], [2.25, 7.58, 45.55], [2.21, 4.42, 45.57], [0.04, 5.99, 44.91], [0.48, 3.84, 44.9], [0.44, 7.83, 44.92], [0.88, 2.03, 44.76], [3.14, 5.97, 43.73], [4.44, 3.78, 43.62], [4.45, 0.27, 43.62], [1.45, 4.2, 43.08], [1.45, 7.74, 43.08], [2.74, 2.02, 42.89], [4.99, 5.97, 41.92], [5.44, 4.03, 41.79], [5.44, 0.01, 41.79], [0.31, 2.02, 41.77], [3.66, 0.38, 41.0], [3.66, 3.66, 41.0], [0.93, 7.61, 40.16], [0.94, 4.33, 40.16], [3.04, 5.97, 39.38], [2.72, 3.96, 39.36], [2.72, 0.07, 39.36], [2.26, 2.02, 39.24], [0.02, 5.97, 38.26], [4.17, 3.78, 38.07], [4.17, 0.25, 38.07], [1.71, 4.21, 37.54], [1.71, 7.74, 37.54], [0.41, 2.02, 37.35], [3.62, 5.97, 36.38], [3.17, 4.03, 36.25], [3.17, 0.01, 36.25], [2.85, 2.02, 36.23], [4.95, 0.38, 35.46], [4.95, 3.66, 35.46], [2.22, 7.61, 34.62], [2.22, 4.34, 34.62], [0.12, 5.97, 33.84], [0.44, 3.97, 33.82], [0.44, 0.07, 33.82], [0.9, 2.02, 33.7], [3.14, 5.97, 32.72], [4.44, 3.78, 32.53], [4.44, 0.25, 32.53], [1.46, 4.21, 32.02], [1.45, 7.73, 32.01], [2.75, 2.03, 31.8], [5.02, 5.96, 30.72], [5.44, 4.09, 30.73], [0.02, 0.14, 30.71], [0.31, 2.02, 30.75], [3.7, 0.35, 29.84], [3.71, 3.64, 29.84], [1.05, 7.72, 29.15], [1.06, 4.2, 29.17], [3.06, 5.95, 28.21], [2.78, 3.86, 28.17], [2.79, 7.91, 28.17], [2.32, 1.99, 27.91], [0.07, 5.94, 27.81], [4.25, 3.64, 26.99], [4.24, 0.35, 26.98]], "largest_force_eV_per_A": 0.044}, "run_times": ["structure search with the learned potential PET-MAD and D3 (142 atoms): 222 s on 16 vCPUs (Intel Xeon).", "r²SCAN+rVV10 potentials and edges of a bulk crystal in our DFT code (20 atoms): 10 s on 16 vCPUs (AMD EPYC).", "HSE06 band edges of a bulk crystal in our DFT code (20 atoms): 62 s on 60 vCPUs (AMD EPYC).", "r²SCAN+rVV10 potentials and edges of a bulk crystal in our DFT code (36 atoms): 10 s on 16 vCPUs (AMD EPYC).", "HSE06 band edges of a bulk crystal in our DFT code (36 atoms): 20 s on 60 vCPUs (AMD EPYC).", "r²SCAN+rVV10 relaxation of a slab in our DFT code, 2 runs (70 to 142 atoms): 137 to 787 s each on 16 vCPUs (AMD EPYC).", "r²SCAN+rVV10 single point of a slab in our DFT code, 2 runs (70 to 142 atoms): 67 to 785 s each on 16 vCPUs (AMD EPYC, Intel Xeon).", "r²SCAN+rVV10 relaxation of a slab in our DFT code (72 atoms): 72 s on 16 vCPUs (Intel Xeon).", "r²SCAN+rVV10 single point of a slab in our DFT code (72 atoms): 49 s on 16 vCPUs (Intel Xeon)."]}